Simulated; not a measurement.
{"formula": "Ta15Ru", "space_group": "Pm-3m", "property": "plasma frequency and Fermi velocity", "method": {"name": "r²SCAN", "program": "The DFT code and BoltzTraP2 26.3.1", "known_error": "In our tests on 28 metals, its plasma frequencies missed the measured ones by 13% in the median and were mostly too high, most of all in the magnets Fe and FeSn, at 1.7 and 2.6 times the measured."}, "notes": ["BoltzTraP2 interpolated the bands from 40 irreducible k-points. The sums over the Fermi surface are at 300 K, without spin–orbit coupling. The plasma frequency is Drude's, unscreened. All electrons are taken to have one mean free path λ, which isn't calculated. Correlations that make electrons heavier are left out."], "values": {"plasma_frequency_eV": 6.58, "rms_fermi_velocity_1e5_m_per_s": 5.17, "resistivity_times_mean_free_path_1e-16_ohm_m2": 6.29}, "structure": {"cell": {"a": 6.566}, "sites": [["Ta", "1a", 0, 0, 0], ["Ta", "3c", 0, 0.5, 0.5], ["Ta", "3d", 0.5, 0, 0], ["Ta", "8g", 0.2537, 0.2537, 0.2537], ["Ru", "1b", 0.5, 0.5, 0.5]], "relaxed_in": "r²SCAN", "starting_structure": "a guess, made by putting other elements into another crystal's structure, and relaxing or resizing it with learned potentials"}, "ground_state": {"method": "r²SCAN", "program": "dft", "energy_above_hull_meV_per_atom": 18, "magnetic_order": "none"}, "notes_on_the_results": {"notes": ["On their own k-mesh, these sums have 1.10 states per eV and atom at the Fermi level."]}, "run_times": {"this_property": ["r²SCAN single point with band energies (16 atoms, 256 k-points, bands at 19 k-points): 23 s on 4 vCPUs (AMD EPYC).", "r²SCAN single point with band energies, 2 runs (16 atoms, 256 k-points): 9 s (bands at 40 k-points) and 40 s (bands at 320 k-points) on 16 vCPUs (AMD EPYC).", "BoltzTraP2, band interpolation and Boltzmann transport, 2 runs (16 atoms, 17 bands): 8 s (19 irreducible k-points) and 8 s (40 irreducible k-points) on 4 vCPUs (Intel Xeon).", "Together these used 16 vCPU-minutes."]}}